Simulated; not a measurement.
{"material": "P31c Ge₃N₄(10-10) on I4/mmm Bi₂O₂Se(103)", "family": "junctions of semiconductors and insulators", "design": {"substrate": "Bi2O2Se", "film": "Ge3N4", "fit": 1}, "method": "One abrupt interface between two stoichiometric slabs in vacuum, at 0 K, with the film strained to the substrate. Indices are on the axes of each space group's standard setting. Each crystal was relaxed beforehand in r²SCAN+rVV10 in VASP. The learned potential PET-MAD ranked its faces and endings, and with D3 chose the arrangement, and but for magnetic metals and some other magnets set the film's thinning and inner displacements and each slab's far face, which DFT holds as they are. r²SCAN+rVV10 in our DFT code (PAW, 480 eV, dipole correction) relaxed up to 6 Å on each side of the interface, and the same atoms of each slab alone, for up to three pairs of endings. The values are those of the pair with the highest work of separation less the cost of its two cuts, which is the potential's less what the bare slabs gain in DFT. Band edges are those of the unstrained bulk crystals in HSE06, plus any spin–orbit shift, lined up by the atoms' potentials in each slab's middle, and followed to the interface along any field there. The spin–orbit shifts of Bi₂O₂Se are HSE06's own, on that build. They're how far the whole zone's edges move, against the mean potential, when the coupling is turned on. The spin–orbit shifts of Ge₃N₄ are from r²SCAN in VASP.", "check_against_measurements": {"summary": "The valence offsets were compared with published measurements on 103 pairs, whatever face was measured, and the conduction offsets on 40, many of them derived from measured gaps. They were 0.91 and 0.93 eV off (root mean square). Half of the valence offsets were within 0.38 eV, but 19 missed by over 1 eV, and the worst by 3.9 eV. Sorted afterwards, those with a face that is said to be made neutral by a partly filled plane, or with a warning of a field, did no better than predicting no change, and those with a gap of over 6 eV were about 1.2 eV off. The work and the dipole are unchecked. About a fifth of the library was added after this comparison: most of its magnets, ordered alloys and semimetals, every crystal of over 24 atoms, and those with Pr, Nd or a noble gas.", "properties": {"valence offset": {"bar": "missed, with a mean error in a change of 0.92 eV, against a bar of 0.35 and 1.76 for predicting no change", "least_change_taken_as_resolved": "0.95 eV"}, "conduction offset": {"bar": "missed, with a mean error in a change of 0.70 eV, against a bar of 0.35 and 1.42 for predicting no change", "least_change_taken_as_resolved": "0.95 eV"}}}, "known_limit": "Our DFT code often warns that a k-mesh, which is shifted off Γ, lacks the crystal's symmetry. For 107 bulk crystals with that warning, the HSE06 gaps were within 0.1 eV of VASP's. Its effect on the slabs is untested.", "warnings": ["Only those faces of Ge₃N₄ that have small cells were tried, so it may have one of lower energy.", "Nothing tests how far the two crystals would react in time, or whether this interface could be grown. Other faces, endings or oxygen contents can give very different values."], "caution": "Some of these results are doubtful; see the notes after them.", "substrate": {"formula": "Bi2O2Se", "space_group": "I4/mmm", "lattice_lengths_A": [3.884, 3.884, 12.224], "face": "(103)", "cells_in_the_ending": 1, "outer_planes_before_relaxing": "O, BiSe at 0.6 Å, Bi at 0.9 Å, O at 1.4 Å", "on_the_relaxed_bare_face": "each element's outermost atom lies at a depth of 0.0 Å for O, 0.6 Å for Bi and 0.8 Å for Se", "hse06_gap_eV": 0.86, "r2scan_rvv10_gap_without_spin_orbit_coupling_eV": 0.85, "spin_orbit_coupling_included": true, "bare_ionisation_energy_eV": 5.47, "bare_electron_affinity_eV": 4.61}, "film": {"formula": "Ge3N4", "space_group": "P31c", "lattice_lengths_A": [8.207, 8.207, 5.936], "face": "(10-10)", "cells_in_the_ending": 1, "outer_planes_before_relaxing": "Ge, GeN at 0.7 Å, N₄ at 1.3 Å, Ge at 1.8 Å (the cut goes through a plane of Ge₂, and leaves it partly filled, with Ge)", "on_the_relaxed_bare_face": "each element's outermost atom lies at a depth of 0.0 Å for Ge and 0.2 Å for N", "note": "The lattice lengths are the unstrained crystal's, and the bare levels the strained film's.", "hse06_gap_eV": 3.82, "r2scan_rvv10_gap_without_spin_orbit_coupling_eV": 2.77, "spin_orbit_coupling_included": true, "bare_ionisation_energy_eV": 6.63, "bare_electron_affinity_eV": 2.81}, "fit": "2 cells of Ge₃N₄(10-10) on 3 of Bi₂O₂Se(103), with [1-213] along [3-3-1], in 98.4 Å² and 288 atoms; the film is strained by +2.9% and −1.8% in the plane and −0.4% along its normal", "values": {"valence_offset_eV": -0.26, "conduction_offset_eV": 2.71, "work_of_separation_J_per_m2": 1.61, "shortest_distance_across_A": 1.8, "interface_dipole_eV": 0.91, "alignment": "straddling (type I), with the lower conduction edge in Bi₂O₂Se and the higher valence edge in Bi₂O₂Se"}, "standard_errors": {}, "definitions": {"valence_offset_eV": "The film's valence edge less the substrate's.", "conduction_offset_eV": "The film's conduction edge less the substrate's.", "work_of_separation_J_per_m2": "The energy to part the interface into two relaxed slabs, with the film still strained.", "shortest_distance_across_A": "The shortest distance between an atom of the substrate and one of the film.", "interface_dipole_eV": "How far joining raises the film's levels against the substrate's, from where a common vacuum level puts them."}, "search": ["the learned potential PET-MAD, with D3's dispersion, relaxed 32 placings, and has a work of separation of 1.45 J/m² for this one", "Bi₂O₂Se ends, before relaxing and in one cell of its face, in O, BiSe at 0.6 Å, Bi at 0.9 Å, O at 1.4 Å", "Ge₃N₄ ends, before relaxing and in one cell of its face, in Ge, GeN at 0.7 Å, N₄ at 1.3 Å, Ge at 1.8 Å (the cut goes through a plane of Ge₂, and leaves it partly filled, with Ge)"], "other_endings": [], "bonding": "shortest distance across 1.80 Å (Ge–O, the film's atom first); contacts within 1.17 times their covalent radii and 0.7 Å of both atoms' shortest: Ge–O 3.0 per nm² at 1.80–1.81 Å, N–Bi 5.1 per nm² at 2.17–2.32 Å, Ge–Se 2.0 per nm² at 2.39–2.42 Å", "structure": {"cell_A": [[-5.827, -8.444, 0.0], [5.827, -8.444, 0.0], [0.0, 0.0, 56.0]], "symbols": "O Bi Se Bi O O Bi Se Bi O O Bi Se Bi O O Bi Se Bi O O Bi Se Bi O O Bi Se Bi O O Bi Se Bi O O Bi Se Bi O O Bi Se Bi O O Bi Se Bi O O Bi Se Bi O O Bi Se Bi O O Bi Se Bi O O Bi Se Bi O O Bi Se Bi O O Bi Se Bi O O Bi Se Bi O O Bi Se Bi O O Bi Se Bi O O Bi Se Bi O O Bi Se Bi O O Bi Se Bi O O Bi Se Bi O O Bi Se Bi O Ge Ge N N N N N Ge Ge Ge Ge N N N N N N Ge Ge Ge Ge N N N N N Ge Ge Ge Ge N N N N N Ge Ge Ge Ge N N N N N N Ge Ge Ge Ge N N N N N Ge Ge Ge Ge N N N N N Ge Ge Ge Ge N N N N N N Ge Ge Ge Ge N N N N N Ge Ge Ge Ge N N N N N Ge Ge Ge Ge N N N N N N Ge Ge Ge Ge N N N N N Ge Ge Ge Ge N N N N N Ge Ge Ge Ge N N N N N N Ge Ge Ge Ge N N N N N Ge Ge Ge Ge N N N N N Ge Ge Ge Ge N N N N N N Ge Ge Ge Ge N N N N N Ge Ge", "substrate_atoms": 120, "positions_from_the_learned_potential_A": [[-0.03, -1.76, 6.53], [-0.02, -4.0, 7.06], [-1.95, -6.45, 7.33], [3.8, -9.37, 7.37], [-1.96, -3.07, 7.87], [-0.01, -4.31, 9.26], [-0.0, -6.6, 9.66], [0.03, -0.81, 9.89], [-1.95, -3.46, 10.21], [-1.95, -5.65, 10.68], [-0.0, -7.04, 12.04], [3.88, -9.29, 12.58], [-0.0, -3.49, 12.75], [-1.94, -6.13, 12.91], [-1.94, -8.38, 13.45], [3.88, -9.72, 14.85], [-1.94, -3.53, 15.39], [-0.0, -6.17, 15.56], [-0.0, -0.36, 15.72], [-0.0, -2.62, 16.26], [-1.94, -3.96, 17.67], [-1.94, -6.21, 18.2], [3.88, -8.85, 18.37], [-0.0, -3.04, 18.54], [-0.0, -5.3, 19.07], [-1.94, -6.64, 20.48], [-0.0, -0.44, 21.01], [-1.94, -3.08, 21.18], [-0.0, -5.72, 21.35], [-0.0, -7.98, 21.88], [0.02, -0.81, 23.33], [0.04, -3.06, 24.07], [-1.82, -5.73, 24.11], [0.02, -8.44, 24.17], [3.9, -10.64, 24.56], [0.07, -3.53, 26.2], [0.18, -5.56, 26.4], [-1.58, -8.49, 27.12], [3.47, -10.86, 28.33], [-2.46, -5.34, 27.65], [-1.97, -10.2, 6.53], [-1.97, -12.44, 7.06], [1.93, -6.45, 7.33], [-3.96, -9.37, 7.37], [1.92, -3.07, 7.87], [-1.95, -12.75, 9.26], [3.88, -6.6, 9.66], [-1.92, -9.25, 9.89], [1.93, -3.46, 10.21], [1.93, -5.65, 10.68], [3.88, -7.04, 12.04], [-3.88, -9.29, 12.58], [-1.94, -11.93, 12.75], [1.94, -6.13, 12.91], [1.94, -8.38, 13.45], [-3.88, -9.72, 14.85], [1.94, -3.53, 15.39], [3.88, -6.17, 15.56], [-1.94, -8.81, 15.72], [-1.94, -11.06, 16.26], [1.94, -3.96, 17.67], [1.94, -6.21, 18.2], [-3.88, -8.85, 18.37], [-1.94, -11.49, 18.54], [-1.94, -13.74, 19.07], [1.94, -6.64, 20.48], [-1.94, -8.89, 21.01], [1.94, -3.08, 21.18], [3.88, -5.72, 21.35], [3.88, -7.98, 21.88], [-1.91, -9.26, 23.3], [-2.0, -11.49, 23.89], [1.86, -5.78, 24.13], [3.84, -8.51, 24.22], [-3.83, -10.53, 24.66], [-1.81, -12.05, 26.05], [-1.72, -14.19, 26.26], [2.01, -8.97, 26.8], [-3.65, -10.84, 28.58], [2.37, -5.32, 27.6], [1.91, -10.2, 6.53], [1.92, -12.44, 7.06], [-0.01, -14.9, 7.33], [-0.08, -9.37, 7.37], [-0.02, -11.51, 7.87], [1.93, -12.75, 9.26], [-3.89, -6.6, 9.66], [1.97, -9.25, 9.89], [-0.01, -11.91, 10.21], [-0.01, -14.09, 10.68], [-3.88, -7.04, 12.04], [-0.0, -9.29, 12.58], [1.94, -11.93, 12.75], [-0.0, -14.57, 12.91], [-0.0, -16.82, 13.45], [-0.0, -9.72, 14.85], [-0.0, -11.97, 15.39], [-3.88, -6.17, 15.56], [1.94, -8.81, 15.72], [1.94, -11.06, 16.26], [-0.0, -12.4, 17.67], [-0.0, -14.65, 18.2], [-0.0, -8.85, 18.37], [1.94, -11.49, 18.54], [1.94, -13.74, 19.07], [-0.0, -15.08, 20.48], [1.94, -8.89, 21.01], [-0.0, -11.53, 21.18], [-3.88, -5.72, 21.35], [-3.88, -7.98, 21.88], [1.91, -9.31, 23.27], [2.04, -11.56, 23.85], [-0.02, -14.24, 23.81], [-3.9, -8.45, 24.11], [-0.03, -10.61, 24.72], [1.81, -12.15, 25.98], [-4.01, -5.84, 26.27], [5.69, -8.52, 26.89], [0.07, -11.13, 26.92], [0.04, -13.67, 27.45], [2.77, -7.34, 49.47], [-0.28, -5.6, 48.71], [-1.27, -7.04, 49.27], [1.47, -6.37, 48.82], [-0.74, -3.98, 49.09], [2.97, -9.07, 48.89], [0.12, -1.33, 48.49], [4.66, -8.6, 48.22], [-4.11, -9.57, 47.64], [1.65, -6.45, 46.91], [-0.21, -3.02, 47.68], [1.56, -2.82, 46.95], [0.05, -5.59, 46.79], [4.54, -8.16, 46.43], [-4.14, -8.19, 46.41], [-2.76, -5.49, 46.4], [-1.43, -2.72, 46.28], [-2.99, -12.13, 45.95], [-1.27, -6.42, 45.85], [4.57, -9.6, 45.31], [-4.14, -8.51, 44.63], [3.1, -9.55, 44.23], [0.2, -1.03, 44.21], [2.48, -3.96, 44.12], [-1.39, -6.34, 44.04], [1.53, -6.91, 43.72], [2.83, -5.64, 43.44], [-2.99, -10.94, 43.04], [-0.08, -6.72, 42.83], [-0.08, -1.41, 42.43], [-1.38, -2.69, 42.15], [-4.31, -10.56, 41.83], [5.39, -8.18, 41.75], [-2.72, -5.26, 41.66], [0.19, -5.33, 41.63], [-1.23, -4.27, 41.2], [1.67, -5.38, 40.55], [-4.15, -10.63, 40.0], [-0.05, -7.94, 39.97], [1.55, -7.04, 39.72], [0.2, -1.26, 39.41], [-1.23, -3.94, 39.4], [1.68, -3.94, 39.39], [3.12, -9.7, 39.38], [-1.37, -7.04, 39.07], [2.87, -7.94, 38.82], [-1.23, -2.19, 38.79], [-1.24, -5.38, 38.24], [1.68, -4.27, 37.59], [-2.72, -5.33, 37.16], [0.2, -5.25, 37.13], [2.48, -8.18, 37.04], [-1.39, -2.12, 36.96], [1.53, -2.69, 36.64], [-2.99, -9.86, 36.36], [2.84, -6.72, 35.96], [-0.08, -2.5, 35.75], [-0.08, -5.64, 35.35], [-1.38, -6.91, 35.07], [1.52, -6.34, 34.75], [-0.44, -3.96, 34.67], [3.11, -9.48, 34.58], [0.19, -1.11, 34.55], [4.59, -8.49, 34.14], [-4.15, -9.59, 33.49], [1.66, -6.42, 32.93], [-0.05, -3.71, 32.89], [1.54, -2.79, 32.63], [0.18, -5.48, 32.35], [-1.26, -8.18, 32.35], [1.68, -8.17, 32.33], [-2.73, -5.41, 32.28], [-1.31, -2.8, 31.91], [-2.97, -12.15, 31.72], [-1.27, -6.42, 31.78], [4.62, -9.54, 31.15], [-4.09, -8.4, 30.62], [3.14, -9.57, 30.1], [0.15, -0.67, 29.96], [2.41, -4.03, 29.95], [-1.48, -6.54, 29.97], [1.33, -7.06, 29.58], [2.59, -5.76, 29.31], [-0.38, -7.69, 29.06], [-3.05, -7.34, 49.47], [-0.28, -14.04, 48.71], [4.55, -7.04, 49.27], [-4.36, -6.37, 48.82], [-0.74, -12.43, 49.09], [-2.85, -9.07, 48.89], [0.12, -9.78, 48.49], [-1.16, -8.6, 48.22], [1.72, -9.57, 47.64], [-4.18, -6.45, 46.91], [-0.21, -11.47, 47.68], [1.56, -11.27, 46.95], [0.05, -14.04, 46.79], [-1.29, -8.16, 46.43], [1.68, -8.19, 46.41], [3.07, -5.49, 46.4], [-1.43, -11.16, 46.28], [2.84, -12.13, 45.95], [-1.27, -14.86, 45.85], [-1.25, -9.6, 45.31], [1.68, -8.51, 44.63], [-2.72, -9.55, 44.23], [0.2, -9.48, 44.21], [2.48, -12.4, 44.12], [-1.39, -14.78, 44.04], [-4.3, -6.91, 43.72], [-2.99, -5.64, 43.44], [2.84, -10.94, 43.04], [-0.08, -15.16, 42.83], [-0.08, -9.86, 42.43], [-1.38, -11.13, 42.15], [1.52, -10.56, 41.83], [-0.44, -8.18, 41.75], [3.11, -5.26, 41.66], [0.19, -13.78, 41.63], [-1.23, -12.71, 41.2], [1.67, -13.83, 40.55], [1.68, -10.63, 40.0], [-0.05, -16.39, 39.97], [-4.28, -7.04, 39.72], [0.2, -9.7, 39.41], [-1.23, -12.38, 39.4], [1.68, -12.38, 39.39], [-2.71, -9.7, 39.38], [4.46, -7.04, 39.07], [-2.96, -7.94, 38.82], [-1.23, -10.63, 38.79], [-1.24, -13.82, 38.24], [1.68, -12.72, 37.59], [3.1, -5.33, 37.16], [0.2, -13.7, 37.13], [-3.35, -8.18, 37.04], [-1.39, -10.56, 36.96], [1.53, -11.14, 36.64], [2.83, -9.86, 36.36], [-2.99, -6.72, 35.96], [-0.08, -10.94, 35.75], [-0.08, -14.08, 35.35], [4.44, -6.91, 35.07], [-4.31, -6.34, 34.75], [-0.44, -12.4, 34.67], [-2.72, -9.48, 34.58], [0.19, -9.56, 34.55], [-1.23, -8.5, 34.14], [1.68, -9.61, 33.48], [-4.16, -6.34, 32.94], [-0.03, -12.16, 32.88], [1.55, -11.23, 32.58], [0.17, -13.91, 32.3], [4.58, -8.13, 32.35], [-4.14, -8.1, 32.4], [3.08, -5.47, 32.28], [-1.35, -11.29, 31.95], [2.88, -12.09, 31.61], [-1.29, -14.85, 31.69], [-1.27, -9.63, 31.16], [1.69, -8.6, 30.54], [-2.84, -9.63, 30.21], [0.06, -9.29, 29.96], [2.56, -12.37, 29.82], [4.27, -6.48, 29.83], [-4.31, -6.9, 29.56], [-2.96, -5.65, 29.32], [-0.18, -15.86, 28.97]], "relaxed_positions_A": [[-0.03, -1.76, 6.53], [-0.02, -4.0, 7.06], [-1.95, -6.45, 7.33], [3.8, -9.37, 7.37], [-1.96, -3.07, 7.87], [-0.01, -4.31, 9.26], [-0.0, -6.6, 9.66], [0.03, -0.81, 9.89], [-1.95, -3.46, 10.21], [-1.95, -5.65, 10.68], [0.0, -7.04, 12.04], [3.88, -9.29, 12.58], [0.0, -3.49, 12.75], [-1.94, -6.13, 12.91], [-1.94, -8.38, 13.45], [3.88, -9.72, 14.85], [-1.94, -3.53, 15.39], [0.0, -6.17, 15.56], [0.0, -0.36, 15.72], [0.0, -2.62, 16.26], [-1.94, -3.96, 17.67], [-1.94, -6.21, 18.2], [3.88, -8.85, 18.37], [0.0, -3.04, 18.54], [0.0, -5.3, 19.07], [-1.94, -6.64, 20.48], [0.0, -0.44, 21.01], [-1.94, -3.08, 21.18], [0.0, -5.72, 21.35], [0.0, -7.98, 21.88], [0.01, -0.82, 23.34], [0.03, -3.06, 24.07], [-1.84, -5.71, 24.14], [0.01, -8.4, 24.15], [3.88, -10.63, 24.57], [0.01, -3.48, 26.21], [0.09, -5.49, 26.48], [-1.51, -8.43, 27.07], [3.57, -10.84, 28.33], [-2.39, -5.37, 27.63], [-1.97, -10.2, 6.53], [-1.97, -12.44, 7.06], [1.93, -6.45, 7.33], [-3.96, -9.37, 7.37], [1.92, -3.07, 7.87], [-1.95, -12.75, 9.26], [3.88, -6.6, 9.66], [-1.92, -9.25, 9.89], [1.93, -3.46, 10.21], [1.93, -5.65, 10.68], [3.88, -7.04, 12.04], [-3.88, -9.29, 12.58], [-1.94, -11.93, 12.75], [1.94, -6.13, 12.91], [1.94, -8.38, 13.45], [-3.88, -9.72, 14.85], [1.94, -3.53, 15.39], [3.88, -6.17, 15.56], [-1.94, -8.81, 15.72], [-1.94, -11.06, 16.26], [1.94, -3.96, 17.67], [1.94, -6.21, 18.2], [-3.88, -8.85, 18.37], [-1.94, -11.49, 18.54], [-1.94, -13.74, 19.07], [1.94, -6.64, 20.48], [-1.94, -8.89, 21.01], [1.94, -3.08, 21.18], [3.88, -5.72, 21.35], [3.88, -7.98, 21.88], [-1.91, -9.23, 23.31], [-1.98, -11.47, 23.9], [1.84, -5.75, 24.17], [3.86, -8.52, 24.2], [-3.83, -10.54, 24.63], [-1.78, -12.06, 26.03], [-1.86, -14.15, 26.21], [2.03, -9.01, 26.83], [-4.0, -10.81, 28.78], [2.3, -5.33, 27.61], [1.91, -10.2, 6.53], [1.92, -12.44, 7.06], [-0.01, -14.9, 7.33], [-0.08, -9.37, 7.37], [-0.02, -11.51, 7.87], [1.93, -12.75, 9.26], [-3.89, -6.6, 9.66], [1.97, -9.25, 9.89], [-0.01, -11.91, 10.21], [-0.01, -14.09, 10.68], [-3.88, -7.04, 12.04], [0.0, -9.29, 12.58], [1.94, -11.93, 12.75], [0.0, -14.57, 12.91], [0.0, -16.82, 13.45], [0.0, -9.72, 14.85], [0.0, -11.97, 15.39], [-3.88, -6.17, 15.56], [1.94, -8.81, 15.72], [1.94, -11.06, 16.26], [0.0, -12.4, 17.67], [0.0, -14.65, 18.2], [0.0, -8.85, 18.37], [1.94, -11.49, 18.54], [1.94, -13.74, 19.07], [0.0, -15.08, 20.48], [1.94, -8.89, 21.01], [0.0, -11.53, 21.18], [-3.88, -5.72, 21.35], [-3.88, -7.98, 21.88], [1.91, -9.29, 23.28], [1.99, -11.51, 23.91], [-0.03, -14.24, 23.83], [-3.92, -8.46, 24.12], [-0.04, -10.56, 24.75], [1.74, -12.15, 26.04], [-3.94, -5.8, 26.22], [5.62, -8.48, 27.05], [0.02, -10.95, 27.0], [0.02, -13.78, 27.61], [2.79, -7.38, 49.46], [-0.26, -5.64, 48.7], [-1.26, -7.08, 49.26], [1.49, -6.41, 48.81], [-0.72, -4.02, 49.08], [2.99, -9.11, 48.88], [0.14, -1.37, 48.48], [4.68, -8.64, 48.21], [-4.09, -9.61, 47.63], [1.66, -6.49, 46.9], [-0.19, -3.06, 47.67], [1.58, -2.86, 46.94], [0.07, -5.63, 46.78], [4.56, -8.2, 46.42], [-4.12, -8.23, 46.4], [-2.74, -5.53, 46.39], [-1.41, -2.76, 46.27], [-2.97, -12.17, 45.94], [-1.25, -6.46, 45.84], [4.59, -9.64, 45.3], [-4.13, -8.55, 44.62], [3.12, -9.59, 44.22], [0.22, -1.07, 44.2], [2.49, -4.0, 44.11], [-1.38, -6.38, 44.03], [1.55, -6.95, 43.71], [2.85, -5.68, 43.43], [-2.97, -10.98, 43.03], [-0.06, -6.76, 42.82], [-0.06, -1.45, 42.42], [-1.36, -2.73, 42.14], [-4.29, -10.6, 41.82], [5.41, -8.22, 41.74], [-2.7, -5.3, 41.65], [0.2, -5.37, 41.62], [-1.21, -4.31, 41.19], [1.69, -5.42, 40.54], [-4.13, -10.67, 39.99], [-0.03, -7.98, 39.96], [1.56, -7.08, 39.71], [0.22, -1.3, 39.4], [-1.21, -3.98, 39.39], [1.7, -3.98, 39.38], [3.13, -9.74, 39.37], [-1.35, -7.08, 39.06], [2.88, -7.99, 38.81], [-1.22, -2.23, 38.78], [-1.22, -5.42, 38.23], [1.7, -4.31, 37.58], [-2.71, -5.37, 37.15], [0.22, -5.29, 37.12], [2.49, -8.22, 37.03], [-1.38, -2.16, 36.95], [1.55, -2.73, 36.63], [-2.98, -9.9, 36.35], [2.86, -6.76, 35.95], [-0.06, -2.54, 35.74], [-0.06, -5.68, 35.34], [-1.36, -6.95, 35.06], [1.54, -6.38, 34.74], [-0.42, -4.0, 34.66], [3.13, -9.52, 34.57], [0.2, -1.15, 34.54], [4.62, -8.53, 34.11], [-4.14, -9.62, 33.47], [1.68, -6.47, 32.92], [-0.03, -3.76, 32.89], [1.57, -2.85, 32.67], [0.2, -5.53, 32.35], [-1.21, -8.23, 32.33], [1.74, -8.22, 32.32], [-2.72, -5.46, 32.24], [-1.32, -2.85, 31.97], [-2.97, -12.21, 31.75], [-1.25, -6.47, 31.77], [4.72, -9.65, 31.13], [-4.12, -8.43, 30.57], [3.23, -9.58, 30.08], [0.36, -1.13, 30.07], [2.29, -4.07, 30.03], [-1.43, -6.56, 29.95], [1.38, -7.1, 29.59], [2.56, -5.74, 29.34], [-0.32, -7.72, 29.06], [-3.04, -7.38, 49.46], [-0.26, -14.08, 48.7], [4.57, -7.08, 49.26], [-4.34, -6.41, 48.81], [-0.72, -12.47, 49.08], [-2.84, -9.11, 48.88], [0.14, -9.82, 48.48], [-1.14, -8.64, 48.21], [1.73, -9.61, 47.63], [-4.16, -6.49, 46.9], [-0.19, -11.51, 47.67], [1.58, -11.31, 46.94], [0.07, -14.08, 46.78], [-1.27, -8.2, 46.42], [1.7, -8.23, 46.4], [3.08, -5.53, 46.39], [-1.41, -11.2, 46.27], [2.85, -12.17, 45.94], [-1.25, -14.9, 45.84], [-1.23, -9.64, 45.3], [1.7, -8.55, 44.62], [-2.71, -9.59, 44.22], [0.22, -9.52, 44.2], [2.49, -12.44, 44.11], [-1.38, -14.82, 44.03], [-4.28, -6.95, 43.71], [-2.98, -5.68, 43.43], [2.86, -10.98, 43.03], [-0.06, -15.2, 42.82], [-0.06, -9.9, 42.42], [-1.36, -11.18, 42.14], [1.54, -10.6, 41.82], [-0.42, -8.22, 41.74], [3.13, -5.3, 41.65], [0.2, -13.82, 41.62], [-1.21, -12.75, 41.19], [1.69, -13.87, 40.54], [1.7, -10.67, 39.99], [-0.03, -16.43, 39.96], [-4.26, -7.08, 39.71], [0.22, -9.74, 39.4], [-1.21, -12.42, 39.39], [1.7, -12.42, 39.38], [-2.69, -9.74, 39.37], [4.48, -7.08, 39.06], [-2.94, -7.99, 38.81], [-1.22, -10.67, 38.78], [-1.22, -13.86, 38.23], [1.7, -12.76, 37.58], [3.12, -5.37, 37.15], [0.22, -13.74, 37.12], [-3.33, -8.22, 37.03], [-1.38, -10.6, 36.95], [1.55, -11.18, 36.63], [2.85, -9.9, 36.35], [-2.97, -6.76, 35.95], [-0.06, -10.98, 35.74], [-0.06, -14.12, 35.34], [4.46, -6.95, 35.06], [-4.29, -6.38, 34.74], [-0.42, -12.44, 34.66], [-2.7, -9.52, 34.57], [0.2, -9.6, 34.54], [-1.22, -8.54, 34.13], [1.69, -9.65, 33.47], [-4.14, -6.39, 32.92], [-0.04, -12.2, 32.86], [1.54, -11.27, 32.55], [0.19, -13.95, 32.29], [4.66, -8.19, 32.3], [-4.11, -8.13, 32.37], [3.12, -5.53, 32.31], [-1.35, -11.34, 31.91], [2.89, -12.13, 31.61], [-1.26, -14.89, 31.67], [-1.26, -9.67, 31.1], [1.76, -8.65, 30.53], [-2.76, -9.54, 30.09], [0.12, -9.34, 29.93], [2.66, -12.38, 29.8], [4.29, -6.39, 29.82], [-4.32, -6.86, 29.59], [-2.9, -5.67, 29.32], [-0.11, -15.21, 28.71]], "largest_force_eV_per_A": 0.067}, "notes_on_the_results": {"warnings": ["Alone, the slab of Ge₃N₄ has states deep in its gap, as a face that isn't fully reconstructed does. Its bare levels, the dipole and the work may therefore be far from a real surface's, and so may the line-up where the crystals hardly bond.", "The joined cell has rearranged, moving an atom of Bi in Bi₂O₂Se by 1.8 Å, and another search could end elsewhere.", "The crystals have begun to react or mix, and the values include that. These atoms have lost at least half of their shortest bonds to their own crystal, and are bonded to the other: 2 Bi of Bi₂O₂Se (from O to N).", "The comparison with measurements had no search of the whole zone, and took every spin–orbit shift from r²SCAN, so it doesn't test how the edges of Bi₂O₂Se are found here."]}, "run_times": ["structure search with the learned potential PET-MAD and D3 (288 atoms): 1,248 s on 16 vCPUs (AMD EPYC).", "r²SCAN+rVV10 potentials and edges of a bulk crystal in our DFT code, 2 runs (5 to 28 atoms): 5 to 26 s each on 16 vCPUs (AMD EPYC).", "HSE06 band edges of a bulk crystal in our DFT code (5 atoms): 6 s on 16 vCPUs (AMD EPYC).", "HSE06 band edges of a bulk crystal in our DFT code (28 atoms): 16 s on 60 vCPUs (AMD EPYC).", "r²SCAN+rVV10 relaxation of a slab in our DFT code, 3 runs (120 to 288 atoms): 264 to 2,553 s each on 16 vCPUs (Intel Xeon).", "r²SCAN+rVV10 single point of a slab in our DFT code, 3 runs (120 to 288 atoms): 122 to 540 s each on 16 vCPUs (Intel Xeon).", "HSE06 band edges of Bi₂O₂Se, at listed points and over the zone, in our DFT code (5 atoms): 14 s on 16 vCPUs (AMD EPYC).", "HSE06 band edges of Bi₂O₂Se over the zone, without and with spin–orbit coupling, each started from r²SCAN, in our DFT code (5 atoms): 34 s on 16 vCPUs (Intel Xeon).", "HSE06 band edges of Ge₃N₄, at listed points and over the zone, in our DFT code (28 atoms): 27 s on 16 vCPUs (AMD EPYC)."]}